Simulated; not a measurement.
{"formula": "AgGaPoSe", "space_group": "I2_12_12_1", "property": "band gap", "method": {"name": "HSE06, without phonons or spin–orbit coupling, but for the values that name the coupling", "program": "dft", "known_error": "We have no test against measurement on compounds of Po or At, and in our tests on 56 of Tl, Pb or Bi, HSE06 without spin–orbit coupling missed the measured gap by 0.5 eV on average, and was usually too wide."}, "notes": ["The change that spin–orbit coupling makes to the gap is from HSE06 made self-consistent with it.", "The gap with the coupling is the one to compare with measurement.", "In our tests on 16 gaps under 4 eV, HSE06 with the coupling was 0.2 eV narrower than measured on average, and it can be 1 eV narrower in an ionic crystal.", "The remaining notes are on the crystal's structure and ground state.", "Nearly all the compounds of Po from which the hull is built are copies of like elements' compounds, so a missing competing phase is likelier than usual."], "caution": "Some of these results are doubtful; see the notes after them.", "structure": {"cell": {"a": 5.981, "b": 6.476, "c": 11.697}, "sites": [["Ag", "4c", 0, 0.25, 0.0874], ["Ga", "4c", 0, 0.25, 0.6224], ["Po", "4a", 0.7581, 0, 0.25], ["Se", "4b", 0.25, 0.9535, 0]], "relaxed_in": "r²SCAN+rVV10", "starting_structure": "a guess, made by putting other elements into another crystal's structure, with its cell estimated from like compounds, by learned potentials and a fit to DFT's volumes"}, "values": {"band_gap_eV": 0.71, "gap_type": "direct", "valence_top_at": "Γ", "conduction_bottom_at": "Γ", "least_direct_gap_eV": 0.71, "band_gap_with_spin_orbit_eV": 0.19, "least_direct_gap_with_spin_orbit_eV": 0.19}, "ground_state": {"method": "r²SCAN+rVV10", "program": "dft", "energy_above_hull_meV_per_atom": 63, "band_gap_eV": 0.31, "band_gap_with_spin_orbit_eV": 0.0, "magnetic_order": "none"}, "notes_on_the_results": {"notes": ["In so narrow a gap the coupling may have inverted the bands, which this calculation doesn't check."]}, "run_times": {"this_property": ["HSE06 single point with band energies, 2 runs (8 atoms): 58 s (48 k-points, bands at 4 k-points) and 69 s (75 k-points, bands at 5 k-points) on 16 vCPUs (Intel Xeon).", "HSE06 single point, 2 runs (8 atoms): 30 s (48 k-points) and 69 s (75 k-points) on 16 vCPUs (Intel Xeon).", "HSE06+SOC single point with band energies, 3 runs (8 atoms, 48 k-points): from 6.4 min to 7.0 min (both of those: bands at 4 k-points) on 32 vCPUs (Intel Xeon), summing to 20 min.", "Together these used 12 vCPU-hours."]}}